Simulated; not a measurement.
{"title": "Electromigration barriers: the Ni interstitial in Ni2Al3", "crystal": {"formula": "Ni2Al3", "structure": "D513", "space group": "P-3m1 (164)", "r²SCAN conventional cell's edges in Å, and its angles": [4.006, 4.006, 4.866, 90.0, 90.0, 120.0]}, "method": "Plane-wave PAW DFT in our DFT code, in a periodic cell of 135 sites, at the perfect crystal's lattice at 0 K, with no spin–orbit coupling or zero-point energy. The learned potential PET-MAD proposed the starting structures, and gives none of the values. Structures and vibrations are r²SCAN's, without spin, with 0.25 eV of Gaussian smearing and k-points about 0.26 Å⁻¹ apart. Energies are single points on an interpolated mesh that is three times as fine, extrapolated from 0.15 eV of smearing to none, each with a search for lower electronic and magnetic states at 0.30 Å⁻¹. PBEsol and RPBE take those structures, scaled to their own volumes of the crystal. The smooth cutoff's middle is 480 eV in r²SCAN and 360 eV in the others. Each energy is corrected to zero pressure, by r²SCAN's stress and bulk modulus. The vibrations of the saddle of hop 2 were run separately, in 19 minutes on an H100, and aren't among its listed runs.", "lab_check": "This method missed its lab check. The main method differed from the measured values of 12 energies of vacancies' formation and migration by 12% on average; 5 elements' activation energies of self-diffusion by 3% on average; 5 elements' diffusion coefficients at high temperatures by a factor of 6.9 on average (all too low); 7 tracers' activation energies in compounds by 27% on average (5 too high); and 4 tracers' diffusion coefficients in compounds by a factor of 110 on average (all too low). Those are in Al, Co, Cu, Mo, MoSi2, Ni2Si, Ni3Al, NiAl, TiAl and W, and we found no firm value for Ru, Rh or Ir. Only the compounds' tracers were outside our limits. Compounds were taken as exactly stoichiometric, though a slight excess of one element can move their energies by more than these misses.", "our_tests": "In r²SCAN, in five or six crystals of high symmetry, cells of over twice the size moved 24 single defects' formation energies by 2% on average (0.13 eV at most), and 10 vacancies' barriers by 2% (0.08 eV). One of those cells' 9 searches for an interstitial missed its lowest form, by 0.2 eV. Denser k-points moved such energies by under 1% on average, and prefactors by up to threefold. A second search, on another potential, repeated 20 of 20 defects' barriers, and VASP's single points differed on 13 by under 1% on average (0.04 eV at most). A search can still miss a lower form or route. ", "about": "As this defect travels it carries 1 Ni atom with it. A migration barrier is the highest saddle of the lowest route found on which the defect advances without end, over the lowest form that has the same atoms, which needn't lie on that route. How much it carries depends on its number too, so the activation energy adds its formation energy, with atoms taken from or given to the bulk. That is an effective energy at 300 °C, with the chemical potentials that the bulk's single defects set at the exact composition. Rates are from classical harmonic transition-state theory, with the forms in equilibrium with each other, and are poor for barriers under about 0.15 eV. All methods use r²SCAN's vibrations of all the free atoms, in which any mode under 1.0 THz counts as that, but for a saddle's unstable one. Diffusion is that of a walk on the listed hops. A hop with no prefactor of its own takes that of r²SCAN's limiting one, and a form with no vibrations of its own takes the entropy of r²SCAN's lowest. The walk's count of parallel paths can be threefold off. The temperatures stand for a working chip, an accelerated test and the hottest step in making its wiring, at zero pressure. The current's force isn't calculated here. Lengths are in Å, volumes in Å³, charges in e and moments in μB. Directions have three indices. Bader charges are rough, and are left out where the program found their basins unstable.", "search": {"about": "The potential tried the extra atom's hops, alone and in exchange with a neighbour. The defect could have at most two further misplaced atoms or empty sites, within about 5 Å. It sought no saddle over 7 eV. r²SCAN screened the likely hops by single points, and refined the lowest routes by climbing-image elastic bands.", "on the potential": {"forms": 5, "elastic bands": 150}, "in r²SCAN": {"single points": 11, "relaxations": 6, "elastic bands": 9}}, "effective formation energy of its lowest form, eV": {"r²SCAN": 0.57, "PBEsol": 0.53, "RPBE": 0.52, "spread": "0.05 eV, or 8% of their mean size"}, "supercell": [[-6.009, -10.4079, 0.0], [-12.018, 0.0, 0.0], [0.0, 0.0, -14.5993]], "perfect crystal, in r²SCAN": {"Al": {"mean Bader charge": 1.83, "mean Bader volume": 7.0}, "Ni": {"mean Bader charge": -2.75, "mean Bader volume": 23.3}}, "forms, with energies over each method's lowest": [{"form": 1, "energy, eV": {"r²SCAN": 0.0, "PBEsol": 0.0, "RPBE": 0.0}, "in r²SCAN": {"parts": [{"part": "Ni interstitial", "neighbours": {"Al": "6 at 2.49, 2 at 2.54", "Ni": "6 at 2.84"}, "Bader charge": -1.5, "Bader volume": 16.6}], "structure": {"elements, in order": "Al81Ni55", "positions": [[-12.0182, -6.9343, -9.7312], [-12.0174, -4.6254, -6.5789], [-10.015, -5.79, -8.0224], [-12.0174, -6.9386, -4.8665], [-12.0121, -4.6223, -1.7169], [-10.015, -5.7813, -3.1584], [-12.0182, -6.9429, -0.0018], [-12.0155, -4.6243, -11.4403], [-10.015, -5.7836, -12.8871], [-8.0117, -6.9343, -9.7312], [-8.0125, -4.6254, -6.5788], [-6.0183, -5.7768, -8.0186], [-8.0125, -6.9386, -4.8664], [-8.0179, -4.6223, -1.7169], [-6.0095, -5.7819, -3.1599], [-8.0117, -6.943, -0.0017], [-8.0143, -4.6244, -11.4403], [-6.0611, -5.7522, -12.9075], [-10.015, -3.4693, -9.7393], [-10.015, -1.1571, -6.5788], [-8.0052, -2.3089, -8.0224], [-10.015, -3.4693, -4.8654], [-10.015, -1.1633, -1.717], [-8.0127, -2.3133, -3.1584], [-10.015, -3.4693, -0.0026], [-10.015, -1.1591, -11.4403], [-8.0108, -2.3122, -12.8871], [-4.006, -6.9386, -9.6287], [-4.006, -4.6251, -6.573], [-14.0117, -5.7768, -8.0185], [-4.006, -6.9386, -4.8664], [-4.006, -4.615, -1.7143], [-14.0204, -5.7819, -3.1599], [-4.006, -6.9386, -0.1044], [-4.006, -4.5658, -11.4247], [-13.9688, -5.7522, -12.9074], [-6.0126, -3.4717, -9.7312], [-6.0082, -1.156, -6.5745], [-4.006, -2.306, -8.0159], [-6.0092, -3.4688, -4.8665], [-6.0157, -1.1604, -1.7105], [-4.006, -2.3123, -3.154], [-6.0051, -3.4674, -0.0016], [-6.0102, -1.1572, -11.445], [-4.006, -2.3102, -12.8918], [-8.0159, -0.002, -9.7312], [-14.0205, -8.0954, -6.573], [-12.0121, -9.2549, -8.0159], [-8.0117, -0.0005, -4.8665], [-14.0117, -8.1004, -1.7144], [-12.0174, -9.2518, -3.1541], [-8.0083, 0.0023, -0.0017], [-13.9689, -8.1251, -11.4248], [-12.0156, -9.2529, -12.8919], [-1.9994, -3.4717, -9.7313], [-2.0038, -1.156, -6.5745], [-12.0248, -2.309, -8.0224], [-2.0027, -3.4688, -4.8665], [-1.9962, -1.1604, -1.7105], [-12.0172, -2.3133, -3.1584], [-2.0069, -3.4674, -0.0017], [-2.0018, -1.1572, -11.445], [-12.0192, -2.3122, -12.8871], [-4.006, 0.0, -9.7302], [-10.015, -8.096, -6.5745], [-8.0179, -9.2549, -8.0159], [-4.006, 0.0, -4.8674], [-10.015, -8.0872, -1.7105], [-8.0126, -9.2518, -3.1541], [-4.006, -0.0001, 0.0065], [-10.015, -8.0936, -11.445], [-8.0143, -9.2529, -12.8919], [0.0038, -0.002, -9.7312], [-6.0095, -8.0954, -6.573], [-16.0239, -9.2623, -8.0185], [-0.0003, -0.0005, -4.8664], [-6.0183, -8.1004, -1.7143], [-16.024, -9.2521, -3.1599], [-0.0037, 0.0024, -0.0017], [-6.0611, -8.1251, -11.4247], [-16.024, -9.3116, -12.9074], [-12.0163, -4.6248, -9.0216], [-10.015, -5.7814, -5.5837], [-12.0166, -4.625, -4.1588], [-10.015, -5.7791, -0.7111], [-12.0161, -4.6246, -13.8886], [-10.015, -5.7786, -10.4422], [-8.0137, -4.6247, -9.0215], [-6.0096, -5.7818, -5.5789], [-8.0134, -4.6249, -4.1588], [-6.0201, -5.7758, -0.7294], [-8.0139, -4.6247, -13.8886], [-5.9736, -5.8027, -10.4607], [-10.015, -1.1584, -9.0215], [-8.0127, -2.3133, -5.5837], [-10.015, -1.1581, -4.1588], [-8.0147, -2.3145, -0.7111], [-10.015, -1.1586, -13.8886], [-8.0151, -2.3147, -10.4422], [-4.006, -4.613, -9.0035], [-14.0204, -5.7818, -5.579], [-4.006, -4.6251, -4.1539], [-14.0099, -5.7758, -0.7294], [-4.0059, -4.6667, -13.8713], [-14.0563, -5.8026, -10.4607], [-6.0063, -1.1549, -9.0218], [-4.006, -2.3113, -5.5741], [-6.0083, -1.1561, -4.1492], [-4.006, -2.3109, -0.7113], [-6.0059, -1.1547, -13.89], [-4.006, -2.3107, -10.4435], [-14.0098, -8.1015, -9.0035], [-12.0166, -9.2523, -5.5741], [-14.0203, -8.0954, -4.1539], [-12.0163, -9.2525, -0.7114], [-14.0564, -8.0747, -13.8715], [-12.0161, -9.2526, -10.4436], [-2.0057, -1.1549, -9.0217], [-12.0173, -2.3133, -5.5837], [-2.0037, -1.1561, -4.1492], [-12.0153, -2.3144, -0.7111], [-2.0061, -1.1547, -13.89], [-12.0149, -2.3147, -10.4422], [-10.015, -8.0982, -9.0218], [-8.0134, -9.2523, -5.5741], [-10.015, -8.0958, -4.1492], [-8.0137, -9.2525, -0.7114], [-10.015, -8.0986, -13.89], [-8.0139, -9.2525, -10.4435], [-6.0201, -8.1015, -9.0035], [-16.024, -9.2522, -5.5789], [-6.0096, -8.0954, -4.1539], [-16.024, -9.2644, -0.7294], [-5.9737, -8.0746, -13.8714], [-16.024, -9.2107, -10.4607], [2.003, 3.4692, 2.4329]]}}}, {"form": 2, "energy, eV": {"r²SCAN": 0.88, "PBEsol": 0.78, "RPBE": 0.76}, "in r²SCAN": {"parts": ["Ni vacancy", {"part": "Ni interstitial", "neighbours": {"Al": "3 at 2.46, 2 at 2.48, 2 at 2.50, 1 at 2.55", "Ni": "1 at 2.78, 1 at 2.81, 3 at 2.84"}}, {"part": "Ni interstitial", "neighbours": {"Al": "3 at 2.46, 2 at 2.48, 2 at 2.50, 1 at 2.55", "Ni": "1 at 2.78, 1 at 2.81, 3 at 2.84"}}], "the parts' distances from each other": [2.95, 2.95, 4.11]}}, {"form": 3, "energy, eV": {"r²SCAN": 2.02, "PBEsol": 1.92, "RPBE": 1.81}, "in r²SCAN": {"parts": [{"part": "Ni on Al's site", "site's multiplicity and symmetry": "2, 3m."}, {"part": "Al interstitial", "neighbours": {"Ni": "1 at 2.36, 2 at 2.68, 1 at 2.81, 1 at 2.84, 2 at 2.91", "Al": "2 at 2.55, 2 at 2.60, 1 at 2.65, 1 at 2.67, 1 at 2.78"}}], "the parts' distances from each other, from an antisite's lattice site": [2.28]}}, {"form": 4, "energy, eV": {"r²SCAN": 3.12, "PBEsol": 2.86, "RPBE": 2.72}, "in r²SCAN": {"parts": ["Ni vacancy", {"part": "Ni on Al's site", "site's multiplicity and symmetry": "2, 3m."}, {"part": "Al interstitial", "neighbours": {"Ni": "1 at 2.35, 1 at 2.65, 1 at 2.68, 1 at 2.74, 1 at 2.87, 1 at 2.96, 1 at 2.97", "Al": "2 at 2.56, 3 at 2.61, 1 at 2.68, 1 at 2.80"}}, {"part": "Ni interstitial", "neighbours": {"Al": "6 at 2.47 to 2.50, 1 at 2.52, 1 at 2.62", "Ni": "4 at 2.81, 1 at 2.84"}}], "the parts' distances from each other, from an antisite's lattice site": [2.42, 3.69, 2.92, 2.26, 4.78, 6.13]}}], "hops, with energies likewise": [{"hop": 1, "from form": 3, "to form": 1, "moves": ["Ni goes 2.38 Å, from Al's site to off the sites", "Al goes 2.25 Å along about ⟨2-21⟩, from off the sites to Al's site"], "saddle, eV": {"r²SCAN": 2.67, "PBEsol": 2.48, "RPBE": 2.3}, "r²SCAN Vineyard prefactor from form 1, THz": 9.6}, {"hop": 2, "from form": 1, "to form": 2, "moves": ["Ni goes 2.96 Å along about ⟨-111⟩, from Ni's site to off the sites"], "saddle, eV": {"r²SCAN": 2.78, "PBEsol": 2.57, "RPBE": 2.38}, "r²SCAN Vineyard prefactor from form 1, THz": 26.0}, {"hop": 3, "from form": 1, "to form": 4, "moves": ["Ni goes 2.4 Å along about ⟨001⟩, from Ni's site to Al's site", "Al goes 2.25 Å, from Al's site to off the sites"], "saddle, eV": {"r²SCAN": 3.92, "PBEsol": 3.65, "RPBE": 3.42}}, {"hop": 4, "from form": 3, "to form": 4, "moves": ["Ni goes 2.9 Å along about ⟨211⟩, from Ni's site to off the sites"], "saddle, eV": {"r²SCAN": 4.54, "PBEsol": 4.2, "RPBE": 3.93}, "r²SCAN Vineyard prefactor from form 1, THz": 880.0}], "directions": {"in the basal plane": {"the hops in one period of r²SCAN's route, each in some orientation and sense": [1, 1], "limiting hop": {"r²SCAN": 1, "PBEsol": 1, "RPBE": 1}, "migration barrier, eV": {"r²SCAN": 2.67, "PBEsol": 2.48, "RPBE": 2.3, "spread": "0.37 eV, or 15% of their mean size"}, "activation energy, with its formation, eV": {"r²SCAN": 3.23, "PBEsol": 3.01, "RPBE": 2.82, "spread": "0.41 eV, or 14% of their mean size"}, "r²SCAN migration volume": 4.7, "rates": {"r²SCAN unstable mode, i THz": 3.3, "r²SCAN Vineyard prefactor from form 1, in the fixed cell, THz": 9.6, "prefactor with thermal expansion, as used, THz": 49.0, "log10 of the passages over one such saddle each way, per second, over the number of defects in the lowest form": {"100 °C": {"r²SCAN": -22.3, "PBEsol": -19.8, "RPBE": -17.4, "spread": 4.9}, "300 °C": {"r²SCAN": -9.7, "PBEsol": -8.1, "RPBE": -6.5, "spread": 3.2}, "400 °C": {"r²SCAN": -6.3, "PBEsol": -4.9, "RPBE": -3.5, "spread": 2.8}}}, "log10 of the defect's own diffusion coefficient at 300 °C, in cm²/s": {"r²SCAN": -24.3, "PBEsol": -22.6, "RPBE": -21.0}, "limiting saddle, in r²SCAN": {"moving atoms": [{"element": "Ni", "off the straight line": 0.09, "neighbours": {"Al": "1 at 2.29, 1 at 2.35, 1 at 2.40, 1 at 2.50", "Ni": "1 at 2.38, 2 at 2.46, 1 at 2.72"}, "Bader charge": -1.4, "Bader volume": 17.8}, {"element": "Al", "off the straight line": 0.11, "neighbours": {"Ni": "1 at 2.29, 1 at 2.39, 1 at 2.46, 1 at 2.61", "Al": "1 at 2.50, 1 at 2.54, 1 at 2.57, 1 at 2.78, 1 at 2.84"}, "Bader charge": 1.6, "Bader volume": 7.7}], "structure": {"elements, in order": "Al81Ni55", "positions": [[-12.0082, -6.9059, -9.6365], [-9.9812, -5.7384, -8.037], [-12.022, -6.9615, -4.8281], [-12.0341, -4.6249, -1.7422], [-10.0214, -5.7711, -3.1566], [-12.0193, -6.9389, -0.0106], [-12.0183, -4.6394, -11.4444], [-10.0181, -5.7753, -12.8965], [-8.015, -6.9335, -9.7358], [-7.9817, -4.6316, -6.5763], [-6.0049, -5.794, -8.0337], [-8.0, -6.9493, -4.8505], [-8.0127, -4.6293, -1.7131], [-6.0181, -5.7857, -3.1477], [-8.0165, -6.9369, -0.0033], [-8.0092, -4.6242, -11.4498], [-6.01, -5.781, -12.8922], [-10.0123, -3.4619, -9.7632], [-9.9792, -1.1272, -6.5713], [-8.0009, -2.3152, -8.0274], [-10.056, -3.4926, -4.9836], [-10.0006, -1.1505, -1.7095], [-8.029, -2.3363, -3.1628], [-10.0174, -3.4715, -0.0112], [-10.0081, -1.153, -11.4606], [-8.0078, -2.316, -12.8897], [-4.0106, -6.9477, -9.7768], [-4.0575, -4.6418, -6.5656], [-14.0729, -5.9346, -8.0717], [-4.0068, -6.9496, -4.8698], [-4.0075, -4.6222, -1.7077], [-14.0337, -5.8506, -3.1372], [-4.0055, -6.9405, -0.0053], [-4.0111, -4.6271, -11.4516], [-14.0222, -5.7822, -12.8988], [-5.9968, -3.4755, -9.732], [-5.9953, -1.1808, -6.5725], [-3.9886, -2.3136, -8.0273], [-6.0103, -3.4698, -4.8529], [-6.0391, -1.1533, -1.702], [-4.0722, -2.2772, -3.1309], [-6.0116, -3.4697, -0.0002], [-6.0021, -1.1537, -11.4433], [-4.0042, -2.3136, -12.8884], [-7.9883, -0.0057, -9.7542], [-13.9871, -8.1214, -6.5585], [-12.0056, -9.2818, -8.0187], [-8.0139, -0.0122, -4.8544], [-14.0221, -8.1225, -1.7036], [-12.0102, -9.2587, -3.1539], [-8.0121, -0.0021, 0.0176], [-14.0034, -8.091, -11.4522], [-12.012, -9.2507, -12.8862], [-2.0083, -3.4582, -9.7945], [-2.0055, -1.0952, -6.5722], [-11.8913, -2.1642, -8.0785], [-2.0365, -3.4464, -4.4423], [-2.0002, -1.165, -1.7106], [-11.9587, -2.2989, -3.1536], [-2.0046, -3.4703, -0.0057], [-1.9996, -1.1444, -11.4558], [-12.0161, -2.3175, -12.8989], [-3.9972, 0.0034, -9.7432], [-10.0506, -8.0683, -6.5811], [-8.0154, -9.2307, -8.0301], [-4.0125, -0.0082, -4.8713], [-10.0161, -8.0918, -1.7119], [-8.0117, -9.2458, -3.1426], [-4.0068, 0.0015, -0.005], [-10.0242, -8.0802, -11.445], [-8.0165, -9.2458, -12.892], [0.0052, 0.0185, -9.7765], [-6.0087, -8.0977, -6.58], [-16.0206, -9.2363, -8.0282], [0.0016, 0.0099, -4.8571], [-6.0084, -8.096, -1.7095], [-16.0319, -9.2559, -3.1562], [-0.0001, -0.0024, 0.0009], [-6.0095, -8.0944, -11.4533], [-16.0217, -9.2479, -12.8912], [-13.3872, -3.787, -6.8966], [-12.0693, -4.5447, -9.0213], [-9.9463, -5.8105, -5.5426], [-12.0324, -4.6351, -4.2301], [-10.0214, -5.7796, -0.7219], [-12.0199, -4.6259, -13.8991], [-10.0156, -5.7759, -10.4548], [-8.0077, -4.6201, -9.024], [-6.0068, -5.7864, -5.5764], [-8.0223, -4.6276, -4.1568], [-6.0124, -5.7844, -0.7094], [-8.0149, -4.6252, -13.8907], [-6.0117, -5.7823, -10.4523], [-9.9804, -1.1345, -9.0385], [-8.0139, -2.3218, -5.5853], [-10.0177, -1.1748, -4.1638], [-8.0151, -2.3139, -0.7147], [-10.0127, -1.1595, -13.8932], [-8.0013, -2.3125, -10.4491], [-3.982, -4.6346, -9.017], [-14.0815, -5.7257, -5.556], [-4.0342, -4.6413, -4.1267], [-14.0208, -5.7867, -0.715], [-4.0078, -4.6268, -13.8911], [-14.0268, -5.792, -10.4757], [-5.992, -1.1674, -9.0185], [-3.9481, -2.3474, -5.58], [-6.0195, -1.164, -4.1501], [-4.0122, -2.3098, -0.7062], [-6.0078, -1.1552, -13.8825], [-4.0031, -2.3095, -10.4495], [-14.0219, -8.1254, -9.033], [-12.0189, -9.2833, -5.5731], [-14.0282, -8.1156, -4.1442], [-12.0193, -9.2551, -0.7116], [-14.019, -8.0979, -13.8897], [-12.0097, -9.2339, -10.4365], [-1.992, -1.1491, -9.0272], [-12.0755, -2.2764, -5.5819], [-2.0153, -1.1217, -4.1259], [-12.0153, -2.3166, -0.7207], [-2.0049, -1.1561, -13.8929], [-12.0133, -2.3024, -10.475], [-10.0051, -8.0999, -9.0276], [-8.0149, -9.2494, -5.5745], [-10.0067, -8.1142, -4.1457], [-8.0104, -9.2493, -0.7083], [-10.0178, -8.0928, -13.8892], [-8.0089, -9.24, -10.4592], [-6.0078, -8.0904, -9.0269], [-16.0208, -9.2544, -5.5796], [-6.0066, -8.0935, -4.154], [-16.0251, -9.2563, -0.7145], [-6.0086, -8.0936, -13.8888], [-16.0119, -9.2551, -10.4548], [-11.9635, -5.5725, -6.7838]]}}}, "along c": {"the hops in one period of r²SCAN's route, each in some orientation and sense": [4, 3, 1], "limiting hop": {"r²SCAN": 4, "PBEsol": 4, "RPBE": 4}, "migration barrier, eV": {"r²SCAN": 4.54, "PBEsol": 4.2, "RPBE": 3.93, "spread": "0.62 eV, or 15% of their mean size"}, "activation energy, with its formation, eV": {"r²SCAN": 5.11, "PBEsol": 4.73, "RPBE": 4.45, "spread": "0.66 eV, or 14% of their mean size"}, "r²SCAN migration volume": 2.7, "rates": {"r²SCAN unstable mode, i THz": 3.3, "r²SCAN Vineyard prefactor from form 1, in the fixed cell, THz": 880.0, "prefactor with thermal expansion, as used, THz": 2300.0, "log10 of the passages over one such saddle each way, per second, over the number of defects in the lowest form": {"100 °C": {"r²SCAN": -46.0, "PBEsol": -41.4, "RPBE": -37.7, "spread": 8.3}, "300 °C": {"r²SCAN": -24.6, "PBEsol": -21.6, "RPBE": -19.2, "spread": 5.4}, "400 °C": {"r²SCAN": -18.7, "PBEsol": -16.1, "RPBE": -14.1, "spread": 4.6}}}, "log10 of the defect's own diffusion coefficient at 300 °C, in cm²/s": {"r²SCAN": -38.1, "PBEsol": -35.2, "RPBE": -32.7}, "limiting saddle, in r²SCAN": {"moving atoms": [{"element": "Ni", "off the straight line": 0.48, "neighbours": {"Al": "1 at 2.26, 2 at 2.31, 1 at 2.43", "Ni": "1 at 2.69, 1 at 2.76"}}], "structure": {"elements, in order": "Al81Ni55", "positions": [[-12.0075, -6.9383, -9.7654], [-10.1373, -5.6987, -7.9615], [-12.0386, -6.8007, -5.0527], [-12.0496, -4.5884, -1.7267], [-9.9525, -5.9399, -3.0998], [-12.0207, -6.9429, -0.0022], [-12.0068, -4.6347, -11.4566], [-10.0202, -5.7929, -12.8767], [-8.0255, -6.9324, -9.7076], [-7.9007, -4.6924, -6.6074], [-6.0057, -5.8195, -8.0601], [-8.0086, -6.9505, -4.8246], [-8.0271, -4.6165, -1.705], [-6.0305, -5.7652, -3.144], [-8.0258, -6.9398, -0.0076], [-8.0088, -4.631, -11.4436], [-6.012, -5.7913, -12.8926], [-10.0063, -3.4749, -9.784], [-9.9606, -0.9973, -6.6016], [-8.0161, -2.334, -8.024], [-10.058, -3.4732, -5.735], [-9.9703, -1.1587, -1.69], [-8.062, -2.3549, -3.1732], [-10.0228, -3.4693, 0.0299], [-10.0107, -1.1464, -11.4475], [-8.0136, -2.3179, -12.8799], [-3.9992, -6.9334, -9.7411], [-4.1575, -4.7143, -6.5555], [-13.9094, -5.9114, -8.0162], [-4.0201, -6.9508, -4.8451], [-4.0316, -4.6122, -1.6926], [-14.1381, -5.9128, -3.1141], [-4.0047, -6.939, -0.0118], [-4.0213, -4.644, -11.4383], [-14.0209, -5.7844, -12.8932], [-5.9997, -3.4886, -9.7253], [-6.0077, -1.1538, -6.5618], [-4.0693, -2.2793, -8.0286], [-6.0088, -3.476, -4.8306], [-6.0296, -1.1675, -1.7095], [-4.0244, -2.314, -3.1538], [-6.0201, -3.4767, 0.0144], [-6.0088, -1.159, -11.4414], [-4.0054, -2.321, -12.8747], [-8.0048, -0.0018, -9.7283], [-14.0373, -8.1448, -6.5604], [-12.0079, -9.244, -8.0097], [-8.0255, -0.0075, -4.8199], [-14.022, -8.1518, -1.6944], [-12.0148, -9.2448, -3.1565], [-8.0164, -0.0084, 0.032], [-14.0239, -8.101, -11.4475], [-12.0214, -9.2519, -12.8771], [-2.0033, -3.4693, -9.8856], [-1.9937, -0.9889, -6.5534], [-11.8339, -2.3504, -8.005], [-1.6805, -3.633, -4.4425], [-2.0796, -1.1376, -1.6629], [-12.0666, -2.0135, -3.0529], [-2.009, -3.4639, 0.0155], [-2.0025, -1.1327, -11.4226], [-12.0276, -2.3063, -12.8706], [-3.989, 0.001, -9.7165], [-10.0114, -8.0846, -6.5722], [-8.0187, -9.2135, -8.0305], [-4.0173, -0.0224, -4.8517], [-10.0298, -8.1495, -1.6794], [-8.0246, -9.2618, -3.144], [-4.0221, -0.007, 0.0367], [-10.0154, -8.1009, -11.4287], [-8.0115, -9.2462, -12.8767], [-0.0018, -0.0038, -9.7097], [-6.0211, -8.0966, -6.5684], [-16.0322, -9.2018, -8.0437], [-0.0024, 0.0279, -4.8752], [-6.016, -8.0937, -1.7108], [-16.0392, -9.2756, -3.1558], [-0.0076, 0.0012, -0.0056], [-6.0052, -8.1012, -11.4413], [-16.0302, -9.2464, -12.891], [-13.9335, -3.5218, -7.0541], [-12.0718, -4.5917, -9.065], [-9.949, -5.8105, -5.5348], [-10.7074, -3.8023, -3.5904], [-10.0279, -5.7872, -0.6959], [-12.0218, -4.6243, -13.8897], [-10.0091, -5.7851, -10.4257], [-8.014, -4.6341, -9.0242], [-6.029, -5.8021, -5.5566], [-8.1247, -4.5894, -4.1657], [-6.0204, -5.7861, -0.7072], [-8.0249, -4.6322, -13.882], [-6.0112, -5.7925, -10.4552], [-9.9974, -1.1463, -9.0309], [-7.9942, -2.3067, -5.6124], [-10.0376, -1.26, -4.1762], [-8.0162, -2.3177, -0.7064], [-10.0209, -1.1568, -13.8777], [-7.999, -2.3107, -10.4399], [-3.9395, -4.6142, -8.9768], [-14.1134, -5.731, -5.5887], [-3.9685, -4.6139, -4.1245], [-14.0112, -5.7793, -0.726], [-4.0072, -4.6305, -13.8821], [-14.0268, -5.7987, -10.4562], [-6.0039, -1.1601, -9.0135], [-3.862, -2.4033, -5.6011], [-6.0247, -1.1723, -4.15], [-4.0233, -2.3171, -0.6956], [-6.0171, -1.1646, -13.8803], [-4.0146, -2.3105, -10.4454], [-14.0115, -8.1062, -9.0213], [-12.0224, -9.2502, -5.5688], [-13.9899, -8.0811, -4.1537], [-12.0281, -9.2662, -0.7028], [-14.0227, -8.0971, -13.8842], [-12.0156, -9.2623, -10.4347], [-1.9822, -1.2241, -8.9678], [-12.0919, -2.2604, -5.5829], [-2.0166, -1.1856, -4.1247], [-12.025, -2.2958, -0.6731], [-2.0157, -1.1475, -13.8556], [-12.006, -2.2953, -10.445], [-10.0201, -8.0839, -9.0069], [-8.0279, -9.2295, -5.5629], [-10.0571, -8.0959, -4.1518], [-8.026, -9.2517, -0.6946], [-10.0199, -8.1046, -13.8619], [-8.0072, -9.2463, -10.4332], [-6.0104, -8.0932, -9.0186], [-16.0276, -9.2374, -5.5689], [-6.0162, -8.0906, -4.1461], [-16.0262, -9.257, -0.7127], [-6.0136, -8.0953, -13.8872], [-16.0201, -9.2516, -10.447], [-11.9872, -4.7073, -6.5582]]}}}}, "for reference, copper's vacancy, calculated alike": {"migration barrier, eV": {"r²SCAN": 0.81, "PBEsol": 0.82, "RPBE": 0.69}, "activation energy, with its formation, eV": {"r²SCAN": 1.96, "PBEsol": 2.07, "RPBE": 1.68}}, "run_times": ["r²SCAN relaxation of the crystal, and its stresses in each functional, in our DFT code (5 atoms): 54 s on 16 vCPUs (AMD EPYC).", "r²SCAN relaxation in our DFT code, 2 runs (135 to 136 atoms): 12 to 75 s each on 16 vCPUs (AMD EPYC).", "r²SCAN single point, with a search for lower electronic states, in our DFT code (135 atoms): 483 s on 16 vCPUs (AMD EPYC).", "PBEsol single point, with a search for lower electronic states, in our DFT code, 7 runs (135 to 136 atoms): 18 to 27 s each on one H200.", "RPBE single point, with a search for lower electronic states, in our DFT code, 7 runs (135 to 136 atoms): 17 to 22 s each on one H200.", "r²SCAN vibrations in our DFT code, 5 runs (135 to 136 atoms): 14 to 974 s each on one H200.", "search for forms and paths on a learned potential, 3 runs (136 atoms): 1,871 to 2,295 s each on 16 vCPUs (AMD EPYC, Intel Xeon).", "r²SCAN single points on proposed structures in our DFT code, 2 runs (136 atoms): 51 to 290 s each on 16 vCPUs (AMD EPYC).", "r²SCAN relaxation in our DFT code, 2 runs (136 atoms): 13 to 14 s each on one H200.", "r²SCAN climbing-image elastic band in our DFT code, 3 runs (136 atoms): 26 to 41 s each on one H200.", "r²SCAN single point, with a search for lower electronic states, in our DFT code, 6 runs (136 atoms): 25 to 31 s each on one H200.", "r²SCAN single points on proposed structures in our DFT code, 2 runs (136 atoms): 11 s each on one H100.", "r²SCAN climbing-image elastic band in our DFT code, 6 runs (136 atoms): 26 to 50 s each on one H100.", "r²SCAN relaxation in our DFT code, 3 runs (136 atoms): 10 to 11 s each on one H100.", "r²SCAN single point, with a search for lower electronic states, in our DFT code, 4 runs (136 atoms): 30 to 33 s each on one H100.", "PBEsol single point, with a search for lower electronic states, in our DFT code, 4 runs (136 atoms): 20 to 23 s each on one H100.", "RPBE single point, with a search for lower electronic states, in our DFT code, 4 runs (136 atoms): 17 to 20 s each on one H100.", "r²SCAN vibrations, for some of the atoms, in our DFT code, 18 runs (136 atoms): 121 to 144 s each on one H100."]}